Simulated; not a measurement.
{"formula": "Ca6InN5", "space_group": "P6_3/mcm", "property": "effective masses", "method": {"name": "r²SCAN without spin–orbit coupling or phonons, as the bare bands' conductivity masses, averaged over each edge's carriers at 300 K", "program": "The DFT code and BoltzTraP2 26.3.1", "known_error": "We have no test on bands as narrow as its holes', whose masses depend strongly on the functional, and whose real carriers often hop as small polarons, while in our tests the electrons' masses of 12 semiconductors were 8% off HSE06's."}, "notes": ["A carrier's mass is the harmonic mean over directions.", "The distance to the next band is the least at one k-point, among the states within 0.1 eV of the edge."], "structure": {"cell": {"a": 6.464, "c": 12.29}, "sites": [["Ca", "12k", 0.4187, 0, 0.121], ["In", "2a", 0, 0, 0.25], ["N", "4d", "1/3", "2/3", 0], ["N", "6g", 0.6831, 0, 0.25]], "relaxed_in": "r²SCAN", "starting_structure": "a guess, made by putting other elements into another crystal's structure, and relaxing or resizing it with learned potentials"}, "values": {"electron_mass_mₑ": 0.4, "electron_masses_by_direction_mₑ": {"in the ab plane": 0.44, "along c": 0.34}, "electron_density_of_states_mass_mₑ": 0.39, "effective_density_of_conduction_states_at_300_K_per_cm3": 6e+18, "conduction_bottom_at": "Γ", "distance_to_the_next_conduction_band_eV": 0.96, "hole_mass_mₑ": 5.2, "hole_masses_by_direction_mₑ": {"in the ab plane": 4.5, "along c": 7.8}, "hole_density_of_states_mass_mₑ": 6.6, "effective_density_of_valence_states_at_300_K_per_cm3": 4.2e+20, "valence_top_at": "Γ", "distance_to_the_next_valence_band_eV": 0.0}, "ground_state": {"method": "r²SCAN", "program": "dft", "energy_above_hull_meV_per_atom": 70, "magnetic_order": "none"}, "notes_on_the_results": {"notes": ["Two bands meet at the valence top, to within 5 meV.", "The remaining notes are on the crystal's structure and ground state.", "At its size, the gap in r²SCAN is typically 20 to 40% too narrow, by our tests, and can be under half the real one."]}, "run_times": {"this_property": ["r²SCAN single point with band energies, 5 runs (24 atoms, 75 k-points): from 8 s (bands at 24 k-points) to 41 s (bands at 320 k-points) on 16 vCPUs (AMD EPYC), summing to 1.9 min.", "BoltzTraP2, band interpolation and Boltzmann transport (24 atoms, 13 bands, 139 irreducible k-points): 6 s on 4 vCPUs (AMD EPYC).", "Together these used 31 vCPU-minutes."]}}